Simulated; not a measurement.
{"series": "Al at the Σ3 (111)[1-10] symmetric tilt boundary of fcc metals", "what_changes": "the host", "about": "These values are gathered from the members' own records, and the series may have further members that aren't given here. A pair of members is compared in the methods that have both. The methods disagree on it if two put it in opposite orders, each by more than any stated margin, and it's otherwise too close to tell if one is within that margin. Signs are counted likewise. A percentage is null where the mean size is within the margin. Agreement between methods doesn't show that they're right.", "quantities": [{"quantity": "segregation energy, in eV: the guest's lowest form at the boundary less its lowest in the bulk, so negative where it's bound", "methods_and_checks": ["r²SCAN relaxations, from a learned potential's search, with the other methods as single points on those structures, scaled to their own lattices. They're at 0 K, with one guest in a small periodic cell. In our tests on 14 cases in metals, twice the area moved the lowest segregation energy by 0.04 eV on average (6% of the mean size, and at most 0.20 eV), and the change in the work of separation by 0.05 eV on average (5% of the mean size, and at most 0.39 eV). Harder searches on other potentials found a form over 0.05 eV lower, in the bulk or at the boundary, in none of 40 random cases, and on the faces in 1 of 40. This sort missed its lab check, of segregation energies in metals. Differences between guests' enthalpies in one metal were off by 0.43 eV, or 139% of their measured size. The median of three of our higher-energy boundaries stood for a polycrystal. Ours is the lowest site's energy at 0 K, while a measurement is made hot, and averages over many sites."], "members": [{"member": "Cu", "r²SCAN": 0.0, "PBEsol": 0.0, "RPBE": 0.0}, {"member": "Rh", "r²SCAN": -0.09, "PBEsol": -0.08, "RPBE": -0.07}, {"member": "Ir", "r²SCAN": -0.15, "PBEsol": -0.16, "RPBE": -0.14}], "agreement": {"margin": 0.05, "all methods": {"on_each_member's_sign": {"agree": 2, "disagree": 0, "too_close_to_tell": 1}, "on_each_pair's_order": {"agree": 3, "disagree": 0}}, "PBEsol against r²SCAN": {"on_each_member's_sign": {"agree": 2, "disagree": 0, "too_close_to_tell": 1}, "on_each_pair's_order": {"agree": 3, "disagree": 0}, "mean_difference": 0.0, "mean_absolute_difference_as_percent_of_the_mean_size": 8.3, "mean_absolute_difference_in_changes_between_members_as_percent_of_their_mean_size": 13.3}, "RPBE against r²SCAN": {"on_each_member's_sign": {"agree": 2, "disagree": 0, "too_close_to_tell": 1}, "on_each_pair's_order": {"agree": 3, "disagree": 0}, "mean_difference": 0.01, "mean_absolute_difference_as_percent_of_the_mean_size": 12.5, "mean_absolute_difference_in_changes_between_members_as_percent_of_their_mean_size": 13.3}}}, {"quantity": "change in the ideal work of separation, in eV for each guest, when the boundary is parted into two free faces, with the guest in its lowest form on or just under either face", "methods_and_checks": ["r²SCAN relaxations, from a learned potential's search, with the other methods as single points on those structures, scaled to their own lattices. They're at 0 K, with one guest in a small periodic cell. In our tests on 14 cases in metals, twice the area moved the lowest segregation energy by 0.04 eV on average (6% of the mean size, and at most 0.20 eV), and the change in the work of separation by 0.05 eV on average (5% of the mean size, and at most 0.39 eV). Harder searches on other potentials found a form over 0.05 eV lower, in the bulk or at the boundary, in none of 40 random cases, and on the faces in 1 of 40. This sort passed its lab check, of the sign of a guest's effect on cohesion in metals. Most of those measurements are loose, and the size of the change is unchecked."], "members": [{"member": "Cu", "r²SCAN": -0.18, "PBEsol": -0.18, "RPBE": -0.04}, {"member": "Rh", "note": "In r²SCAN, on the faces, the cell without the guest is magnetic, which may be an artefact.", "r²SCAN": -0.2, "PBEsol": -0.18, "RPBE": -0.2}, {"member": "Ir", "r²SCAN": -0.21, "PBEsol": -0.26, "RPBE": -0.16}], "agreement": {"margin": 0.05, "all methods": {"on_each_member's_sign": {"agree": 2, "disagree": 0, "too_close_to_tell": 1}, "on_each_pair's_order": {"agree": 0, "disagree": 0, "too_close_to_tell": 3}}, "PBEsol against r²SCAN": {"on_each_member's_sign": {"agree": 3, "disagree": 0}, "on_each_pair's_order": {"agree": 0, "disagree": 0, "too_close_to_tell": 3}, "mean_difference": -0.01, "mean_absolute_difference_as_percent_of_the_mean_size": 11.9, "mean_absolute_difference_in_changes_between_members_as_percent_of_their_mean_size": null}, "RPBE against r²SCAN": {"on_each_member's_sign": {"agree": 2, "disagree": 0, "too_close_to_tell": 1}, "on_each_pair's_order": {"agree": 0, "disagree": 0, "too_close_to_tell": 3}, "mean_difference": 0.0633, "mean_absolute_difference_as_percent_of_the_mean_size": 32.2, "mean_absolute_difference_in_changes_between_members_as_percent_of_their_mean_size": null}}}]}